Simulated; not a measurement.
{"formula": "RaPtH6", "space_group": "R-3m", "property": "effective masses", "method": {"name": "r²SCAN without spin–orbit coupling or phonons, as the bare bands' conductivity masses, averaged over each edge's carriers at 300 K", "program": "The DFT code and BoltzTraP2 26.3.1", "known_error": "In our tests against HSE06 with spin–orbit coupling, r²SCAN's mean masses were 8% off for the electrons of 12 semiconductors and 13% off for the holes of nine, which were mostly too light."}, "notes": ["A carrier's mass is the harmonic mean over directions.", "The distance to the next band is the least at one k-point, among the states within 0.1 eV of the edge.", "Spin–orbit coupling on its heavy atoms can change the masses markedly.", "Coordinates of k are in the reciprocal axes of the conventional cell.", "The remaining notes are on the crystal's structure and ground state.", "Nearly all the compounds of Ra from which the hull is built are copies of like elements' compounds, so a missing competing phase is likelier than usual.", "The gap in r²SCAN is typically 20 to 30% too narrow, by our tests.", "With spin–orbit coupling a gap in r²SCAN is usually too narrow, so it needn't be nearer the real one than the gap without."], "values": {"electron_mass_mₑ": 0.47, "electron_masses_by_direction_mₑ": {"in the ab plane": 0.45, "along c": 0.5}, "electron_density_of_states_mass_mₑ": 1.3, "effective_density_of_conduction_states_at_300_K_per_cm3": 3.6e+19, "conduction_bottom_at": "zone-boundary point k = (0, 0.5, 1)", "distance_to_the_next_conduction_band_eV": 3.44, "hole_mass_mₑ": 1.4, "hole_masses_by_direction_mₑ": {"in the ab plane": 1.8, "along c": 0.93}, "hole_density_of_states_mass_mₑ": 5.2, "effective_density_of_valence_states_at_300_K_per_cm3": 3e+20, "valence_top_at": "Γ", "distance_to_the_next_valence_band_eV": 0.0}, "structure": {"cell": {"a": 5.232, "c": 13.031}, "sites": [["Ra", "3a", 0, 0, 0], ["Pt", "3b", 0, 0, 0.5], ["H", "18h", 0.1498, 0.8502, 0.4302]], "relaxed_in": "r²SCAN", "starting_structure": "a guess, made by putting other elements into another crystal's structure, with its cell estimated from like compounds, by learned potentials and a fit to DFT's volumes"}, "ground_state": {"method": "r²SCAN", "program": "dft", "energy_above_hull_meV_per_atom": 0, "magnetic_order": "none"}, "run_times": {"this_property": ["r²SCAN single point with band energies, 4 runs (8 atoms, 108 k-points): from 11 s (bands at 251 k-points) to 14 s (bands at 65 k-points) on 4 vCPUs (Intel Xeon), summing to 49 s.", "r²SCAN single point with band energies, 2 runs (8 atoms, 108 k-points, bands at 320 k-points): 7 s each on 16 vCPUs (Intel Xeon).", "BoltzTraP2, band interpolation and Boltzmann transport (8 atoms, 4 bands, 790 irreducible k-points): 37 s on 4 vCPUs (Intel Xeon).", "Together these used 9.5 vCPU-minutes."]}}